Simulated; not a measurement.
{"series": "Thermal ALD on Co(0001) with HCOOH", "what_changes": "the metal's precursor", "about": "These values are gathered from the members' own records, and the series may have further members that aren't given here. A pair of members is compared in the methods that have both. The methods disagree on it if two put it in opposite orders, each by more than any stated margin, and it's otherwise too close to tell if one is within that margin. Signs are counted likewise. A percentage is null where the mean size is within the margin. Agreement between methods doesn't show that they're right.", "quantities": [{"quantity": "the lowest temperature at which the film grows, limited or not, in K", "methods_and_checks": ["Our own mean-field simulations of thermal ALD on one face of the film, every 25 °C from 50 to 650 °C, with rate constants from plane-wave DFT: rev-vdW-DF2's structures and vibrations, and each functional's single points. The model has only the film's own surface and buries free carbon only where a quantity says so, so it can miss the decomposition that ends a real window. It assumes that by-products never return, so that an uphill cycle can run, that a dose of Si or B limits itself, and that just one layer of a compound film can react in a cycle, and mixes freely. It also assumes that H and a co-reactant's own species don't crowd the precursor's, though in DFT's layers they do. Many windows rest on that, so a note gives rev-vdW-DF2's value with shared crowding where it differs. Each cycle has its own list of steps, whose choice can change a carbon-bearing precursor's growth hundreds of times, and decide whether there is any. A full layer can jam, since a step's products need their whole size in it, which can give a false lack of growth. Growth can be very sensitive to those sizes: making one residue 7% smaller cut one cycle's a hundredfold, and giving fragments that differ only in H their own sizes, in place of one, moved some onsets by over 200 K, in several functionals alike. Growth counts as the film's where it's near its composition, the precursor doesn't go on depositing with its residues, and no one foreign solid stays favoured, with over one atom a nm² of its foreign elements on the face, through all the doses (in unlimited growth, the precursor's) of the last cycle, or of most of the last ones where they swing. One usually is after some dose, so a real film may be impure. Growth doesn't count as self-limited where a longer dose of the precursor, or of a co-reactant with Al or Zn, was found to raise the deposit steeply, to several layers. All four functionals put every checked deposition from a halide, a carbonyl or RuO4 too far uphill, by about half of its enthalpy's mean size, so a lack of growth, or etching, may be false even where they agree. This model missed our pass mark against published processes (70% of each outcome right, and temperatures within 50 K, better than guessing their median and 75% in order). So did an earlier version, whose cases guided its changes. It ran at its own doses, on flat faces, and is fitted to no case, but wasn't built blind to any. Growth counted, self-limited or not, at any temperature that the paper tried, unless one foreign solid stayed favoured. The figures are rev-vdW-DF2's. Its new cases are too few for a pass. Of 6 processes that grew the metal, it grew it in 3, but all of those are just old cases with one more dose. In 6 that grew an oxide or a nitride, it grew no metal, but nothing else either. For 7 precursors, its temperatures of decomposition were a mean 219 K from the published ones (42% of the absolute temperature; +162 K with its sign), or 120 K (23%; +40 K) if their carbon can become graphite, against 85 K for guessing their median. Many of the published ones are only upper bounds, and one is disputed. On the old cases, which are no test of the changes, it grew the metal in 19 of the 24 that did (RPBE in 4, and rev-vdW-DF2 in 2 if every adsorbate crowds every other), and wrongly in 3 of the 11 that didn't. It was off by 78 K (16%; +58 K) in 18 lowest reported temperatures of growth, against 47 K for guessing, and by 267 K (50%; +255 K) in 8 of decomposition, or 126 K (24%; +37 K) with graphite, against 86 K. Temperatures outside 50 to 650 °C count as those ends, and without graphite 9 of the 15 precursors didn't decompose below 650 °C. Most of the processes that grew the metal burn the ligands of Ru, Rh or Ir, and none confirms the model's growth from a chloride, or of a silicide or an aluminide. The model also missed our pass mark on published processes for Co, Cu, Ni, Pt, W and four nitrides, with no silicide or aluminide among them. They were listed beforehand, but the model was then changed after runs on closely related cycles, and a few weren't calculated. In rev-vdW-DF2 it grew the metal in 13 of 15 that did (7 if every adsorbate crowds every other, and 4 in RPBE), though two of those were only a Cu precursor's own decomposition. The count stayed at 13 until more of nitrogen's steps were added, which made it 14, but that came after these results had been seen, so the gain is no test. It grew the metal in just 2 of 12 more that had been set aside as poorer tests. It grew a conducting nitride in 2 of 10 that did, and only from 450 °C. Of 28 that gave an oxide, another nitride or nothing, it wrongly grew the conductor in 11 (4 with that crowding), and nothing in 14. With O₂ or O₃ as the only co-reactant, all 12 processes of Co, Cu, Ni and W really gave oxides, but it gave the metal in 7. It was off by a mean 122 K (23% of the absolute temperature; +89 K with its sign) in 11 lowest reported temperatures of growth, most of all on the nitrides, against 79 K for guessing their median. In 11 temperatures of decomposition, many only bounds and none on Cu or Ni, it was off by 264 K (51%; +264 K), or 135 K (26%; +84 K) with graphite, against 66 K. Those figures count as 650 °C the 2 that didn't grow below that, and the 7 that didn't decompose (1 with graphite)."], "members": [{"member": "Co(CH2CHCH2)(CO)3", "note": "None up to 923 K in r²SCAN+rVV10. With shared crowding, 673 K. How much of it would form wasn't calculated. At 375 °C rev-vdW-DF2 favours solid C after Co(CH2CHCH2)(CO)3, by 1.05 eV an atom. The model keeps such atoms on top, for another dose to remove, so a real film may be less pure, or that solid. With no Hubbard U, rev-vdW-DF2 forms CoO from its elements with a static energy of -1.58 eV, 32% less in size than r²SCAN+rVV10's -2.33, so it may miss an oxide. The precursor's carbon has no sink in the model's main runs, so any that stays shuts the face, and limits the growth by assumption. A lack of deposition by the precursor alone, or a window's upper end, is therefore no sign that it's stable. At 300 to 325 °C in rev-vdW-DF2 the cycles don't settle, but swing, and their mean is given. Such swings need the model's uniform layer, and may not be real. Near or below the simulated amounts of C*, DFT's layers rebuild the face or react, so their saturation is unsure, and a real face may go on reacting.", "rev-vdW-DF2": 598.0, "optB88-vdW": 598.0, "RPBE": 748.0}, {"member": "Co(CO)3(NO)", "note": "None up to 923 K in optB88-vdW. In optB88-vdW it may lie at a temperature above 673 K whose equations couldn't be integrated. With shared crowding, 923 K. How much of it would form wasn't calculated. With no Hubbard U, rev-vdW-DF2 forms CoO from its elements with a static energy of -1.58 eV, 32% less in size than r²SCAN+rVV10's -2.33, so it may miss an oxide. At 275 to 375 °C in RPBE the deposit rises in step with the precursor's dose, though the precursor alone deposits almost nothing. That run has only the shared steps, and may crowd the precursor's own O, N or Si differently, so either result may be false. The precursor's carbon has no sink in the model's main runs, so any that stays shuts the face, and limits the growth by assumption. A lack of deposition by the precursor alone, or a window's upper end, is therefore no sign that it's stable. In the other limit, if its carbon can also become graphite with no barrier, which may be too easy, the precursor alone first goes on depositing at 225 °C in rev-vdW-DF2. At 150 °C in r²SCAN+rVV10 the cycles don't settle, but swing, and their mean is given. Such swings need the model's uniform layer, and may not be real.", "rev-vdW-DF2": 898.0, "r²SCAN+rVV10": 448.0, "RPBE": 498.0}, {"member": "Co(EtCp)2", "note": "None up to 923 K in RPBE. With shared crowding, 723 K. The cycles already deposit from 573 K in rev-vdW-DF2 (solid C), 573 K in r²SCAN+rVV10 (solid C) and 548 K in optB88-vdW (solid C), and only the favouring of that solid keeps this from counting. How much of it would form wasn't calculated. At 375 °C rev-vdW-DF2 favours solid C after Co(EtCp)2, by 0.91 eV an atom. The model keeps such atoms on top, for another dose to remove, so a real film may be less pure, or that solid. With no Hubbard U, rev-vdW-DF2 forms CoO from its elements with a static energy of -1.58 eV, 32% less in size than r²SCAN+rVV10's -2.33, so it may miss an oxide. The precursor's carbon has no sink in the model's main runs, so any that stays shuts the face, and limits the growth by assumption. A lack of deposition by the precursor alone, or a window's upper end, is therefore no sign that it's stable. In the other limit, if its carbon can also become graphite with no barrier, which may be too easy, the precursor alone first goes on depositing at 200 °C in rev-vdW-DF2. At 350 °C in r²SCAN+rVV10 the cycles don't settle, but swing, and their mean is given. Such swings need the model's uniform layer, and may not be real. Near or below the simulated amounts of C*, DFT's layers rebuild the face or react, so their saturation is unsure, and a real face may go on reacting.", "rev-vdW-DF2": 598.0, "r²SCAN+rVV10": 723.0, "optB88-vdW": 598.0}, {"member": "Co(Me-amd)2", "note": "None up to 923 K in RPBE. The cycles already deposit from 523 K in rev-vdW-DF2 (solid C), 373 K in r²SCAN+rVV10 (solid C) and 548 K in optB88-vdW (solid C), and only the favouring of that solid keeps this from counting. How much of it would form wasn't calculated. At 375 °C rev-vdW-DF2 favours solid C after Co(Me-amd)2, by 0.80 eV an atom. The model keeps such atoms on top, for another dose to remove, so a real film may be less pure, or that solid. With no Hubbard U, rev-vdW-DF2 forms CoO from its elements with a static energy of -1.58 eV, 32% less in size than r²SCAN+rVV10's -2.33, so it may miss an oxide. The precursor's carbon has no sink in the model's main runs, so any that stays shuts the face, and limits the growth by assumption. A lack of deposition by the precursor alone, or a window's upper end, is therefore no sign that it's stable. In the other limit, if its carbon can also become graphite with no barrier, which may be too easy, the precursor alone first goes on depositing at 250 °C in rev-vdW-DF2. Each functional takes free Co(Me-amd)2 at its own lowest spin, with 1 unpaired electron in rev-vdW-DF2, but 3 in r²SCAN+rVV10. On the face they all began from rev-vdW-DF2's spin, so one that favours another may bind it too weakly, by up to several tenths of an eV. Near or below the simulated amounts of C*, DFT's layers rebuild the face or react, so their saturation is unsure, and a real face may go on reacting.", "rev-vdW-DF2": 598.0, "r²SCAN+rVV10": 723.0}, {"member": "Co(acac)2", "note": "None up to 923 K in RPBE. With shared crowding, 673 K. The cycles already deposit from 548 K in rev-vdW-DF2 (solid C), 548 K in r²SCAN+rVV10 (solid C) and 523 K in optB88-vdW (solid C), and only the favouring of that solid keeps this from counting. How much of it would form wasn't calculated. At 375 °C rev-vdW-DF2 favours solid C after Co(acac)2, by 0.81 eV an atom. The model keeps such atoms on top, for another dose to remove, so a real film may be less pure, or that solid. With no Hubbard U, rev-vdW-DF2 forms CoO from its elements with a static energy of -1.58 eV, 32% less in size than r²SCAN+rVV10's -2.33, so it may miss an oxide. The precursor's carbon has no sink in the model's main runs, so any that stays shuts the face, and limits the growth by assumption. A lack of deposition by the precursor alone, or a window's upper end, is therefore no sign that it's stable. In the other limit, if its carbon can also become graphite with no barrier, which may be too easy, the precursor alone first goes on depositing at 150 °C in rev-vdW-DF2. In r²SCAN+rVV10 the equations couldn't be integrated at some temperatures up to 400 °C, which count as giving no growth. Each functional takes free Co(acac)2 at its own lowest spin, with 1 unpaired electron in rev-vdW-DF2, but 3 in r²SCAN+rVV10. On the face they all began from rev-vdW-DF2's spin, so one that favours another may bind it too weakly, by up to several tenths of an eV. At 325 °C in r²SCAN+rVV10 the cycles don't settle, but swing, and their mean is given. Such swings need the model's uniform layer, and may not be real. Near or below the simulated amounts of C*, DFT's layers rebuild the face or react, so their saturation is unsure, and a real face may go on reacting.", "rev-vdW-DF2": 598.0, "r²SCAN+rVV10": 723.0, "optB88-vdW": 573.0}, {"member": "Co(acac)3", "note": "None up to 923 K in RPBE. With shared crowding, none. The cycles already deposit from 548 K in rev-vdW-DF2 (solid C), 548 K in r²SCAN+rVV10 (solid C) and 523 K in optB88-vdW (solid C), and only the favouring of that solid keeps this from counting. How much of it would form wasn't calculated. At 375 °C rev-vdW-DF2 favours solid C after Co(acac)3, by 0.74 eV an atom. The model keeps such atoms on top, for another dose to remove, so a real film may be less pure, or that solid. With no Hubbard U, rev-vdW-DF2 forms CoO from its elements with a static energy of -1.58 eV, 32% less in size than r²SCAN+rVV10's -2.33, so it may miss an oxide. As the precursor lands, a ligand already lets go of much of its hold on the metal, so its binding includes that, and its first barriers aren't those of the whole molecule. Whether a search finds such a form is partly chance, and can make similar precursors' binding differ by over 2 eV. The precursor's carbon has no sink in the model's main runs, so any that stays shuts the face, and limits the growth by assumption. A lack of deposition by the precursor alone, or a window's upper end, is therefore no sign that it's stable. In the other limit, if its carbon can also become graphite with no barrier, which may be too easy, the precursor alone first goes on depositing at 175 °C in rev-vdW-DF2. At 275 to 325 °C in r²SCAN+rVV10 the cycles don't settle, but swing, and their mean is given. Such swings need the model's uniform layer, and may not be real. Near or below the simulated amounts of C*, DFT's layers rebuild the face or react, so their saturation is unsure, and a real face may go on reacting.", "rev-vdW-DF2": 598.0, "r²SCAN+rVV10": 723.0, "optB88-vdW": 573.0}, {"member": "Co(iPr-amd)2", "note": "None up to 923 K in RPBE. With shared crowding, none. The cycles already deposit from 523 K in rev-vdW-DF2 (solid C), 523 K in r²SCAN+rVV10 (solid C) and 523 K in optB88-vdW (solid C), and only the favouring of that solid keeps this from counting. How much of it would form wasn't calculated. At 375 °C rev-vdW-DF2 favours solid C after Co(iPr-amd)2, by 0.70 eV an atom. The model keeps such atoms on top, for another dose to remove, so a real film may be less pure, or that solid. With no Hubbard U, rev-vdW-DF2 forms CoO from its elements with a static energy of -1.58 eV, 32% less in size than r²SCAN+rVV10's -2.33, so it may miss an oxide. As the precursor lands, a ligand already lets go of much of its hold on the metal, so its binding includes that, and its first barriers aren't those of the whole molecule. Whether a search finds such a form is partly chance, and can make similar precursors' binding differ by over 2 eV. The precursor's carbon has no sink in the model's main runs, so any that stays shuts the face, and limits the growth by assumption. A lack of deposition by the precursor alone, or a window's upper end, is therefore no sign that it's stable. In the other limit, if its carbon can also become graphite with no barrier, which may be too easy, the precursor alone first goes on depositing at 375 °C in rev-vdW-DF2. Each functional takes free Co(iPr-amd)2 at its own lowest spin, with 1 unpaired electron in rev-vdW-DF2, but 3 in r²SCAN+rVV10 and 3 in RPBE. On the face they all began from rev-vdW-DF2's spin, so one that favours another may bind it too weakly, by up to several tenths of an eV. Near or below the simulated amounts of C*, DFT's layers rebuild the face or react, so their saturation is unsure, and a real face may go on reacting.", "rev-vdW-DF2": 598.0, "r²SCAN+rVV10": 723.0, "optB88-vdW": 573.0}, {"member": "Co(tmeda)Cl2", "note": "None up to 923 K in r²SCAN+rVV10 and RPBE. The cycles already deposit from 673 K in r²SCAN+rVV10 (solid Co3O4), and only the favouring of that solid keeps this from counting. How much of it would form wasn't calculated. With no Hubbard U, rev-vdW-DF2 forms CoO from its elements with a static energy of -1.58 eV, 32% less in size than r²SCAN+rVV10's -2.33, so it may miss an oxide. The precursor's carbon has no sink in the model's main runs, so any that stays shuts the face, and limits the growth by assumption. A lack of deposition by the precursor alone, or a window's upper end, is therefore no sign that it's stable. In the other limit, if its carbon can also become graphite with no barrier, which may be too easy, the precursor alone still stops up to 650 °C in rev-vdW-DF2. Other residues, or fragments that don't reach bare C, can still shut the face, so that is no sign of stability either."}, {"member": "Co2(CO)8", "note": "Perhaps lower in r²SCAN+rVV10 and RPBE. With shared crowding, 323 K. The cycles already deposit from 323 K in rev-vdW-DF2 (solid C) and 323 K in optB88-vdW (solid C), and only the favouring of that solid keeps this from counting. How much of it would form wasn't calculated. With no Hubbard U, rev-vdW-DF2 forms CoO from its elements with a static energy of -1.58 eV, 32% less in size than r²SCAN+rVV10's -2.33, so it may miss an oxide. The precursor's carbon has no sink in the model's main runs, so any that stays shuts the face, and limits the growth by assumption. A lack of deposition by the precursor alone, or a window's upper end, is therefore no sign that it's stable. In the other limit, if its carbon can also become graphite with no barrier, which may be too easy, the precursor alone first goes on depositing at 50 °C in rev-vdW-DF2.", "rev-vdW-DF2": 898.0, "r²SCAN+rVV10": 323.0, "optB88-vdW": 848.0, "RPBE": 323.0}, {"member": "CoCl2", "note": "None up to 923 K in r²SCAN+rVV10 and RPBE. The cycles already deposit from 673 K in r²SCAN+rVV10 (solid Co3O4), and only the favouring of that solid keeps this from counting. How much of it would form wasn't calculated. For this halide the functionals may err downhill. rev-vdW-DF2's enthalpy of 1/2 [CoCl2]2(g) → Co(s) + Cl2(g) at 25 °C is 0.99 eV, 40% under ωB97M-V's 1.66 (which uses the metal's measured sublimation), and optB88-vdW's is near it. So their growth, above all by the precursor alone, may be false or begin too cold. With no Hubbard U, rev-vdW-DF2 forms CoO from its elements with a static energy of -1.58 eV, 32% less in size than r²SCAN+rVV10's -2.33, so it may miss an oxide. In rev-vdW-DF2 CoCl2's dose is over 10,000 times its vapour pressure at 50 to 225 °C, so it would probably just condense there. The model doesn't let it, so any growth there may be false.", "rev-vdW-DF2": 573.0, "optB88-vdW": 573.0}, {"member": "CoCp(CO)2", "note": "With shared crowding, 748 K. The cycles already deposit from 348 K in r²SCAN+rVV10 (solid C), 598 K in optB88-vdW (solid C) and 648 K in RPBE (solid C), and only the favouring of that solid keeps this from counting. How much of it would form wasn't calculated. At 375 °C rev-vdW-DF2 favours solid C after CoCp(CO)2, by 1.11 eV an atom. The model keeps such atoms on top, for another dose to remove, so a real film may be less pure, or that solid. With no Hubbard U, rev-vdW-DF2 forms CoO from its elements with a static energy of -1.58 eV, 32% less in size than r²SCAN+rVV10's -2.33, so it may miss an oxide. The precursor's carbon has no sink in the model's main runs, so any that stays shuts the face, and limits the growth by assumption. A lack of deposition by the precursor alone, or a window's upper end, is therefore no sign that it's stable. In the other limit, if its carbon can also become graphite with no barrier, which may be too easy, the precursor alone first goes on depositing at 225 °C in rev-vdW-DF2. At 325 °C in optB88-vdW the cycles don't settle, but swing, and their mean is given. Such swings need the model's uniform layer, and may not be real.", "rev-vdW-DF2": 598.0, "r²SCAN+rVV10": 723.0, "optB88-vdW": 648.0, "RPBE": 798.0}, {"member": "CoCp2", "note": "None up to 923 K in RPBE. The cycles already deposit from 573 K in rev-vdW-DF2 (solid C), 398 K in r²SCAN+rVV10 (solid C) and 598 K in optB88-vdW (solid C), and only the favouring of that solid keeps this from counting. How much of it would form wasn't calculated. At 375 °C rev-vdW-DF2 favours solid C after CoCp2, by 1.08 eV an atom. The model keeps such atoms on top, for another dose to remove, so a real film may be less pure, or that solid. With no Hubbard U, rev-vdW-DF2 forms CoO from its elements with a static energy of -1.58 eV, 32% less in size than r²SCAN+rVV10's -2.33, so it may miss an oxide. The precursor's carbon has no sink in the model's main runs, so any that stays shuts the face, and limits the growth by assumption. A lack of deposition by the precursor alone, or a window's upper end, is therefore no sign that it's stable. In the other limit, if its carbon can also become graphite with no barrier, which may be too easy, the precursor alone first goes on depositing at 200 °C in rev-vdW-DF2. At 325 °C in optB88-vdW the cycles don't settle, but swing, and their mean is given. Such swings need the model's uniform layer, and may not be real. Near or below the simulated amounts of C*, DFT's layers rebuild the face or react, so their saturation is unsure, and a real face may go on reacting.", "rev-vdW-DF2": 598.0, "r²SCAN+rVV10": 723.0}, {"member": "CoH(PF3)4", "note": "None up to 923 K in rev-vdW-DF2, r²SCAN+rVV10, optB88-vdW and RPBE. How much of it would form wasn't calculated. With no Hubbard U, rev-vdW-DF2 forms CoO from its elements with a static energy of -1.58 eV, 32% less in size than r²SCAN+rVV10's -2.33, so it may miss an oxide. Growth counts as self-limited at 500 to 575 °C in rev-vdW-DF2; 650 °C in r²SCAN+rVV10, though it's unlimited at a lower temperature. Only thresholds tell the two apart, so it may still rise in step with the dose."}]}, {"quantity": "the lowest temperature at which the precursor by itself goes on depositing its metal, or a carbide, nitride, oxide or phosphide of it, in K", "methods_and_checks": ["Our own mean-field simulations of thermal ALD on one face of the film, every 25 °C from 50 to 650 °C, with rate constants from plane-wave DFT: rev-vdW-DF2's structures and vibrations, and each functional's single points. The model has only the film's own surface and buries free carbon only where a quantity says so, so it can miss the decomposition that ends a real window. It assumes that by-products never return, so that an uphill cycle can run, that a dose of Si or B limits itself, and that just one layer of a compound film can react in a cycle, and mixes freely. It also assumes that H and a co-reactant's own species don't crowd the precursor's, though in DFT's layers they do. Many windows rest on that, so a note gives rev-vdW-DF2's value with shared crowding where it differs. Each cycle has its own list of steps, whose choice can change a carbon-bearing precursor's growth hundreds of times, and decide whether there is any. A full layer can jam, since a step's products need their whole size in it, which can give a false lack of growth. Growth can be very sensitive to those sizes: making one residue 7% smaller cut one cycle's a hundredfold, and giving fragments that differ only in H their own sizes, in place of one, moved some onsets by over 200 K, in several functionals alike. Growth counts as the film's where it's near its composition, the precursor doesn't go on depositing with its residues, and no one foreign solid stays favoured, with over one atom a nm² of its foreign elements on the face, through all the doses (in unlimited growth, the precursor's) of the last cycle, or of most of the last ones where they swing. One usually is after some dose, so a real film may be impure. Growth doesn't count as self-limited where a longer dose of the precursor, or of a co-reactant with Al or Zn, was found to raise the deposit steeply, to several layers. All four functionals put every checked deposition from a halide, a carbonyl or RuO4 too far uphill, by about half of its enthalpy's mean size, so a lack of growth, or etching, may be false even where they agree. This model missed our pass mark against published processes (70% of each outcome right, and temperatures within 50 K, better than guessing their median and 75% in order). So did an earlier version, whose cases guided its changes. It ran at its own doses, on flat faces, and is fitted to no case, but wasn't built blind to any. Growth counted, self-limited or not, at any temperature that the paper tried, unless one foreign solid stayed favoured. The figures are rev-vdW-DF2's. Its new cases are too few for a pass. Of 6 processes that grew the metal, it grew it in 3, but all of those are just old cases with one more dose. In 6 that grew an oxide or a nitride, it grew no metal, but nothing else either. For 7 precursors, its temperatures of decomposition were a mean 219 K from the published ones (42% of the absolute temperature; +162 K with its sign), or 120 K (23%; +40 K) if their carbon can become graphite, against 85 K for guessing their median. Many of the published ones are only upper bounds, and one is disputed. On the old cases, which are no test of the changes, it grew the metal in 19 of the 24 that did (RPBE in 4, and rev-vdW-DF2 in 2 if every adsorbate crowds every other), and wrongly in 3 of the 11 that didn't. It was off by 78 K (16%; +58 K) in 18 lowest reported temperatures of growth, against 47 K for guessing, and by 267 K (50%; +255 K) in 8 of decomposition, or 126 K (24%; +37 K) with graphite, against 86 K. Temperatures outside 50 to 650 °C count as those ends, and without graphite 9 of the 15 precursors didn't decompose below 650 °C. Most of the processes that grew the metal burn the ligands of Ru, Rh or Ir, and none confirms the model's growth from a chloride, or of a silicide or an aluminide. The model also missed our pass mark on published processes for Co, Cu, Ni, Pt, W and four nitrides, with no silicide or aluminide among them. They were listed beforehand, but the model was then changed after runs on closely related cycles, and a few weren't calculated. In rev-vdW-DF2 it grew the metal in 13 of 15 that did (7 if every adsorbate crowds every other, and 4 in RPBE), though two of those were only a Cu precursor's own decomposition. The count stayed at 13 until more of nitrogen's steps were added, which made it 14, but that came after these results had been seen, so the gain is no test. It grew the metal in just 2 of 12 more that had been set aside as poorer tests. It grew a conducting nitride in 2 of 10 that did, and only from 450 °C. Of 28 that gave an oxide, another nitride or nothing, it wrongly grew the conductor in 11 (4 with that crowding), and nothing in 14. With O₂ or O₃ as the only co-reactant, all 12 processes of Co, Cu, Ni and W really gave oxides, but it gave the metal in 7. It was off by a mean 122 K (23% of the absolute temperature; +89 K with its sign) in 11 lowest reported temperatures of growth, most of all on the nitrides, against 79 K for guessing their median. In 11 temperatures of decomposition, many only bounds and none on Cu or Ni, it was off by 264 K (51%; +264 K), or 135 K (26%; +84 K) with graphite, against 66 K. Those figures count as 650 °C the 2 that didn't grow below that, and the 7 that didn't decompose (1 with graphite)."], "members": [{"member": "Co(CH2CHCH2)(CO)3", "note": "No temperature can be given in rev-vdW-DF2, optB88-vdW and RPBE. With shared crowding, 748 K. With no Hubbard U, rev-vdW-DF2 forms CoO from its elements with a static energy of -1.58 eV, 32% less in size than r²SCAN+rVV10's -2.33, so it may miss an oxide. The precursor's carbon has no sink in the model's main runs, so any that stays shuts the face, and limits the growth by assumption. A lack of deposition by the precursor alone, or a window's upper end, is therefore no sign that it's stable. Near or below the simulated amounts of C*, DFT's layers rebuild the face or react, so their saturation is unsure, and a real face may go on reacting."}, {"member": "Co(CO)3(NO)", "note": "No temperature can be given in RPBE. With no Hubbard U, rev-vdW-DF2 forms CoO from its elements with a static energy of -1.58 eV, 32% less in size than r²SCAN+rVV10's -2.33, so it may miss an oxide. At 275 to 375 °C in RPBE the deposit rises in step with the precursor's dose, though the precursor alone deposits almost nothing. That run has only the shared steps, and may crowd the precursor's own O, N or Si differently, so either result may be false. The precursor's carbon has no sink in the model's main runs, so any that stays shuts the face, and limits the growth by assumption. A lack of deposition by the precursor alone, or a window's upper end, is therefore no sign that it's stable. In the other limit, if its carbon can also become graphite with no barrier, which may be too easy, the precursor alone first goes on depositing at 225 °C in rev-vdW-DF2.", "rev-vdW-DF2": 498.0, "r²SCAN+rVV10": 448.0, "optB88-vdW": 498.0}, {"member": "Co(EtCp)2", "note": "No temperature can be given in rev-vdW-DF2, r²SCAN+rVV10, optB88-vdW and RPBE. The precursor's carbon has no sink in the model's main runs, so any that stays shuts the face, and limits the growth by assumption. A lack of deposition by the precursor alone, or a window's upper end, is therefore no sign that it's stable. In the other limit, if its carbon can also become graphite with no barrier, which may be too easy, the precursor alone first goes on depositing at 200 °C in rev-vdW-DF2. Near or below the simulated amounts of C*, DFT's layers rebuild the face or react, so their saturation is unsure, and a real face may go on reacting."}, {"member": "Co(Me-amd)2", "note": "No temperature can be given in rev-vdW-DF2, r²SCAN+rVV10, optB88-vdW and RPBE. The precursor's carbon has no sink in the model's main runs, so any that stays shuts the face, and limits the growth by assumption. A lack of deposition by the precursor alone, or a window's upper end, is therefore no sign that it's stable. In the other limit, if its carbon can also become graphite with no barrier, which may be too easy, the precursor alone first goes on depositing at 250 °C in rev-vdW-DF2. Each functional takes free Co(Me-amd)2 at its own lowest spin, with 1 unpaired electron in rev-vdW-DF2, but 3 in r²SCAN+rVV10. On the face they all began from rev-vdW-DF2's spin, so one that favours another may bind it too weakly, by up to several tenths of an eV. Near or below the simulated amounts of C*, DFT's layers rebuild the face or react, so their saturation is unsure, and a real face may go on reacting."}, {"member": "Co(acac)2", "note": "No temperature can be given in rev-vdW-DF2, r²SCAN+rVV10, optB88-vdW and RPBE. With no Hubbard U, rev-vdW-DF2 forms CoO from its elements with a static energy of -1.58 eV, 32% less in size than r²SCAN+rVV10's -2.33, so it may miss an oxide. The precursor's carbon has no sink in the model's main runs, so any that stays shuts the face, and limits the growth by assumption. A lack of deposition by the precursor alone, or a window's upper end, is therefore no sign that it's stable. In the other limit, if its carbon can also become graphite with no barrier, which may be too easy, the precursor alone first goes on depositing at 150 °C in rev-vdW-DF2. In r²SCAN+rVV10 the equations couldn't be integrated at some temperatures up to 400 °C, which count as giving no growth. Each functional takes free Co(acac)2 at its own lowest spin, with 1 unpaired electron in rev-vdW-DF2, but 3 in r²SCAN+rVV10. On the face they all began from rev-vdW-DF2's spin, so one that favours another may bind it too weakly, by up to several tenths of an eV. Near or below the simulated amounts of C*, DFT's layers rebuild the face or react, so their saturation is unsure, and a real face may go on reacting."}, {"member": "Co(acac)3", "note": "No temperature can be given in rev-vdW-DF2, r²SCAN+rVV10, optB88-vdW and RPBE. With no Hubbard U, rev-vdW-DF2 forms CoO from its elements with a static energy of -1.58 eV, 32% less in size than r²SCAN+rVV10's -2.33, so it may miss an oxide. As the precursor lands, a ligand already lets go of much of its hold on the metal, so its binding includes that, and its first barriers aren't those of the whole molecule. Whether a search finds such a form is partly chance, and can make similar precursors' binding differ by over 2 eV. The precursor's carbon has no sink in the model's main runs, so any that stays shuts the face, and limits the growth by assumption. A lack of deposition by the precursor alone, or a window's upper end, is therefore no sign that it's stable. In the other limit, if its carbon can also become graphite with no barrier, which may be too easy, the precursor alone first goes on depositing at 175 °C in rev-vdW-DF2. Near or below the simulated amounts of C*, DFT's layers rebuild the face or react, so their saturation is unsure, and a real face may go on reacting."}, {"member": "Co(iPr-amd)2", "note": "No temperature can be given in rev-vdW-DF2, r²SCAN+rVV10, optB88-vdW and RPBE. As the precursor lands, a ligand already lets go of much of its hold on the metal, so its binding includes that, and its first barriers aren't those of the whole molecule. Whether a search finds such a form is partly chance, and can make similar precursors' binding differ by over 2 eV. The precursor's carbon has no sink in the model's main runs, so any that stays shuts the face, and limits the growth by assumption. A lack of deposition by the precursor alone, or a window's upper end, is therefore no sign that it's stable. In the other limit, if its carbon can also become graphite with no barrier, which may be too easy, the precursor alone first goes on depositing at 375 °C in rev-vdW-DF2. Each functional takes free Co(iPr-amd)2 at its own lowest spin, with 1 unpaired electron in rev-vdW-DF2, but 3 in r²SCAN+rVV10 and 3 in RPBE. On the face they all began from rev-vdW-DF2's spin, so one that favours another may bind it too weakly, by up to several tenths of an eV. Near or below the simulated amounts of C*, DFT's layers rebuild the face or react, so their saturation is unsure, and a real face may go on reacting."}, {"member": "Co(tmeda)Cl2", "note": "No temperature can be given in rev-vdW-DF2, r²SCAN+rVV10, optB88-vdW and RPBE. The precursor's carbon has no sink in the model's main runs, so any that stays shuts the face, and limits the growth by assumption. A lack of deposition by the precursor alone, or a window's upper end, is therefore no sign that it's stable. In the other limit, if its carbon can also become graphite with no barrier, which may be too easy, the precursor alone still stops up to 650 °C in rev-vdW-DF2. Other residues, or fragments that don't reach bare C, can still shut the face, so that is no sign of stability either."}, {"member": "Co2(CO)8", "note": "Perhaps lower in rev-vdW-DF2, r²SCAN+rVV10, optB88-vdW and RPBE. With no Hubbard U, rev-vdW-DF2 forms CoO from its elements with a static energy of -1.58 eV, 32% less in size than r²SCAN+rVV10's -2.33, so it may miss an oxide. The precursor's carbon has no sink in the model's main runs, so any that stays shuts the face, and limits the growth by assumption. A lack of deposition by the precursor alone, or a window's upper end, is therefore no sign that it's stable. In the other limit, if its carbon can also become graphite with no barrier, which may be too easy, the precursor alone first goes on depositing at 50 °C in rev-vdW-DF2.", "rev-vdW-DF2": 323.0, "r²SCAN+rVV10": 323.0, "optB88-vdW": 323.0, "RPBE": 323.0}, {"member": "CoCl2", "note": "None up to 923 K in r²SCAN+rVV10 and RPBE. For this halide the functionals may err downhill. rev-vdW-DF2's enthalpy of 1/2 [CoCl2]2(g) → Co(s) + Cl2(g) at 25 °C is 0.99 eV, 40% under ωB97M-V's 1.66 (which uses the metal's measured sublimation), and optB88-vdW's is near it. So their growth, above all by the precursor alone, may be false or begin too cold. In rev-vdW-DF2 CoCl2's dose is over 10,000 times its vapour pressure at 50 to 225 °C, so it would probably just condense there. The model doesn't let it, so any growth there may be false.", "rev-vdW-DF2": 573.0}, {"member": "CoCp(CO)2", "note": "No temperature can be given in rev-vdW-DF2, r²SCAN+rVV10, optB88-vdW and RPBE. With no Hubbard U, rev-vdW-DF2 forms CoO from its elements with a static energy of -1.58 eV, 32% less in size than r²SCAN+rVV10's -2.33, so it may miss an oxide. The precursor's carbon has no sink in the model's main runs, so any that stays shuts the face, and limits the growth by assumption. A lack of deposition by the precursor alone, or a window's upper end, is therefore no sign that it's stable. In the other limit, if its carbon can also become graphite with no barrier, which may be too easy, the precursor alone first goes on depositing at 225 °C in rev-vdW-DF2."}, {"member": "CoCp2", "note": "No temperature can be given in rev-vdW-DF2, r²SCAN+rVV10, optB88-vdW and RPBE. The precursor's carbon has no sink in the model's main runs, so any that stays shuts the face, and limits the growth by assumption. A lack of deposition by the precursor alone, or a window's upper end, is therefore no sign that it's stable. In the other limit, if its carbon can also become graphite with no barrier, which may be too easy, the precursor alone first goes on depositing at 200 °C in rev-vdW-DF2. Near or below the simulated amounts of C*, DFT's layers rebuild the face or react, so their saturation is unsure, and a real face may go on reacting."}, {"member": "CoH(PF3)4", "note": "None up to 923 K in RPBE. Perhaps lower in optB88-vdW.", "rev-vdW-DF2": 348.0, "r²SCAN+rVV10": 573.0, "optB88-vdW": 323.0}]}, {"quantity": "the lowest temperature at which one dose of the precursor by itself leaves a C atom a nm² in broken ligands, in K", "methods_and_checks": ["Our own mean-field simulations of thermal ALD on one face of the film, every 25 °C from 50 to 650 °C, with rate constants from plane-wave DFT: rev-vdW-DF2's structures and vibrations, and each functional's single points. The model has only the film's own surface and buries free carbon only where a quantity says so, so it can miss the decomposition that ends a real window. It assumes that by-products never return, so that an uphill cycle can run, that a dose of Si or B limits itself, and that just one layer of a compound film can react in a cycle, and mixes freely. It also assumes that H and a co-reactant's own species don't crowd the precursor's, though in DFT's layers they do. Many windows rest on that, so a note gives rev-vdW-DF2's value with shared crowding where it differs. Each cycle has its own list of steps, whose choice can change a carbon-bearing precursor's growth hundreds of times, and decide whether there is any. A full layer can jam, since a step's products need their whole size in it, which can give a false lack of growth. Growth can be very sensitive to those sizes: making one residue 7% smaller cut one cycle's a hundredfold, and giving fragments that differ only in H their own sizes, in place of one, moved some onsets by over 200 K, in several functionals alike. Growth counts as the film's where it's near its composition, the precursor doesn't go on depositing with its residues, and no one foreign solid stays favoured, with over one atom a nm² of its foreign elements on the face, through all the doses (in unlimited growth, the precursor's) of the last cycle, or of most of the last ones where they swing. One usually is after some dose, so a real film may be impure. Growth doesn't count as self-limited where a longer dose of the precursor, or of a co-reactant with Al or Zn, was found to raise the deposit steeply, to several layers. All four functionals put every checked deposition from a halide, a carbonyl or RuO4 too far uphill, by about half of its enthalpy's mean size, so a lack of growth, or etching, may be false even where they agree. This model missed our pass mark against published processes (70% of each outcome right, and temperatures within 50 K, better than guessing their median and 75% in order). So did an earlier version, whose cases guided its changes. It ran at its own doses, on flat faces, and is fitted to no case, but wasn't built blind to any. Growth counted, self-limited or not, at any temperature that the paper tried, unless one foreign solid stayed favoured. The figures are rev-vdW-DF2's. Its new cases are too few for a pass. Of 6 processes that grew the metal, it grew it in 3, but all of those are just old cases with one more dose. In 6 that grew an oxide or a nitride, it grew no metal, but nothing else either. For 7 precursors, its temperatures of decomposition were a mean 219 K from the published ones (42% of the absolute temperature; +162 K with its sign), or 120 K (23%; +40 K) if their carbon can become graphite, against 85 K for guessing their median. Many of the published ones are only upper bounds, and one is disputed. On the old cases, which are no test of the changes, it grew the metal in 19 of the 24 that did (RPBE in 4, and rev-vdW-DF2 in 2 if every adsorbate crowds every other), and wrongly in 3 of the 11 that didn't. It was off by 78 K (16%; +58 K) in 18 lowest reported temperatures of growth, against 47 K for guessing, and by 267 K (50%; +255 K) in 8 of decomposition, or 126 K (24%; +37 K) with graphite, against 86 K. Temperatures outside 50 to 650 °C count as those ends, and without graphite 9 of the 15 precursors didn't decompose below 650 °C. Most of the processes that grew the metal burn the ligands of Ru, Rh or Ir, and none confirms the model's growth from a chloride, or of a silicide or an aluminide. The model also missed our pass mark on published processes for Co, Cu, Ni, Pt, W and four nitrides, with no silicide or aluminide among them. They were listed beforehand, but the model was then changed after runs on closely related cycles, and a few weren't calculated. In rev-vdW-DF2 it grew the metal in 13 of 15 that did (7 if every adsorbate crowds every other, and 4 in RPBE), though two of those were only a Cu precursor's own decomposition. The count stayed at 13 until more of nitrogen's steps were added, which made it 14, but that came after these results had been seen, so the gain is no test. It grew the metal in just 2 of 12 more that had been set aside as poorer tests. It grew a conducting nitride in 2 of 10 that did, and only from 450 °C. Of 28 that gave an oxide, another nitride or nothing, it wrongly grew the conductor in 11 (4 with that crowding), and nothing in 14. With O₂ or O₃ as the only co-reactant, all 12 processes of Co, Cu, Ni and W really gave oxides, but it gave the metal in 7. It was off by a mean 122 K (23% of the absolute temperature; +89 K with its sign) in 11 lowest reported temperatures of growth, most of all on the nitrides, against 79 K for guessing their median. In 11 temperatures of decomposition, many only bounds and none on Cu or Ni, it was off by 264 K (51%; +264 K), or 135 K (26%; +84 K) with graphite, against 66 K. Those figures count as 650 °C the 2 that didn't grow below that, and the 7 that didn't decompose (1 with graphite)."], "members": [{"member": "Co(CH2CHCH2)(CO)3", "note": "Perhaps lower in rev-vdW-DF2, r²SCAN+rVV10, optB88-vdW and RPBE. With no Hubbard U, rev-vdW-DF2 forms CoO from its elements with a static energy of -1.58 eV, 32% less in size than r²SCAN+rVV10's -2.33, so it may miss an oxide. The precursor's carbon has no sink in the model's main runs, so any that stays shuts the face, and limits the growth by assumption. A lack of deposition by the precursor alone, or a window's upper end, is therefore no sign that it's stable. Near or below the simulated amounts of C*, DFT's layers rebuild the face or react, so their saturation is unsure, and a real face may go on reacting.", "rev-vdW-DF2": 323.0, "r²SCAN+rVV10": 323.0, "optB88-vdW": 323.0, "RPBE": 323.0}, {"member": "Co(CO)3(NO)", "note": "None up to 923 K in rev-vdW-DF2, r²SCAN+rVV10, optB88-vdW and RPBE. In optB88-vdW it may lie at a temperature above 673 K whose equations couldn't be integrated. With no Hubbard U, rev-vdW-DF2 forms CoO from its elements with a static energy of -1.58 eV, 32% less in size than r²SCAN+rVV10's -2.33, so it may miss an oxide. At 275 to 375 °C in RPBE the deposit rises in step with the precursor's dose, though the precursor alone deposits almost nothing. That run has only the shared steps, and may crowd the precursor's own O, N or Si differently, so either result may be false. The precursor's carbon has no sink in the model's main runs, so any that stays shuts the face, and limits the growth by assumption. A lack of deposition by the precursor alone, or a window's upper end, is therefore no sign that it's stable. In the other limit, if its carbon can also become graphite with no barrier, which may be too easy, the precursor alone first goes on depositing at 225 °C in rev-vdW-DF2."}, {"member": "Co(EtCp)2", "note": "None up to 923 K in RPBE. Perhaps lower in rev-vdW-DF2, r²SCAN+rVV10 and optB88-vdW. The precursor's carbon has no sink in the model's main runs, so any that stays shuts the face, and limits the growth by assumption. A lack of deposition by the precursor alone, or a window's upper end, is therefore no sign that it's stable. In the other limit, if its carbon can also become graphite with no barrier, which may be too easy, the precursor alone first goes on depositing at 200 °C in rev-vdW-DF2. Near or below the simulated amounts of C*, DFT's layers rebuild the face or react, so their saturation is unsure, and a real face may go on reacting.", "rev-vdW-DF2": 323.0, "r²SCAN+rVV10": 323.0, "optB88-vdW": 323.0}, {"member": "Co(Me-amd)2", "note": "None up to 923 K in RPBE. Perhaps lower in rev-vdW-DF2, r²SCAN+rVV10 and optB88-vdW. The precursor's carbon has no sink in the model's main runs, so any that stays shuts the face, and limits the growth by assumption. A lack of deposition by the precursor alone, or a window's upper end, is therefore no sign that it's stable. In the other limit, if its carbon can also become graphite with no barrier, which may be too easy, the precursor alone first goes on depositing at 250 °C in rev-vdW-DF2. Each functional takes free Co(Me-amd)2 at its own lowest spin, with 1 unpaired electron in rev-vdW-DF2, but 3 in r²SCAN+rVV10. On the face they all began from rev-vdW-DF2's spin, so one that favours another may bind it too weakly, by up to several tenths of an eV. Near or below the simulated amounts of C*, DFT's layers rebuild the face or react, so their saturation is unsure, and a real face may go on reacting.", "rev-vdW-DF2": 323.0, "r²SCAN+rVV10": 323.0, "optB88-vdW": 323.0}, {"member": "Co(acac)2", "note": "None up to 923 K in RPBE. Perhaps lower in rev-vdW-DF2, r²SCAN+rVV10 and optB88-vdW. With no Hubbard U, rev-vdW-DF2 forms CoO from its elements with a static energy of -1.58 eV, 32% less in size than r²SCAN+rVV10's -2.33, so it may miss an oxide. The precursor's carbon has no sink in the model's main runs, so any that stays shuts the face, and limits the growth by assumption. A lack of deposition by the precursor alone, or a window's upper end, is therefore no sign that it's stable. In the other limit, if its carbon can also become graphite with no barrier, which may be too easy, the precursor alone first goes on depositing at 150 °C in rev-vdW-DF2. In r²SCAN+rVV10 the equations couldn't be integrated at some temperatures up to 400 °C, which count as giving no growth. Each functional takes free Co(acac)2 at its own lowest spin, with 1 unpaired electron in rev-vdW-DF2, but 3 in r²SCAN+rVV10. On the face they all began from rev-vdW-DF2's spin, so one that favours another may bind it too weakly, by up to several tenths of an eV. Near or below the simulated amounts of C*, DFT's layers rebuild the face or react, so their saturation is unsure, and a real face may go on reacting.", "rev-vdW-DF2": 323.0, "r²SCAN+rVV10": 323.0, "optB88-vdW": 323.0}, {"member": "Co(acac)3", "note": "None up to 923 K in RPBE. Perhaps lower in rev-vdW-DF2, r²SCAN+rVV10 and optB88-vdW. With no Hubbard U, rev-vdW-DF2 forms CoO from its elements with a static energy of -1.58 eV, 32% less in size than r²SCAN+rVV10's -2.33, so it may miss an oxide. As the precursor lands, a ligand already lets go of much of its hold on the metal, so its binding includes that, and its first barriers aren't those of the whole molecule. Whether a search finds such a form is partly chance, and can make similar precursors' binding differ by over 2 eV. The precursor's carbon has no sink in the model's main runs, so any that stays shuts the face, and limits the growth by assumption. A lack of deposition by the precursor alone, or a window's upper end, is therefore no sign that it's stable. In the other limit, if its carbon can also become graphite with no barrier, which may be too easy, the precursor alone first goes on depositing at 175 °C in rev-vdW-DF2. Near or below the simulated amounts of C*, DFT's layers rebuild the face or react, so their saturation is unsure, and a real face may go on reacting.", "rev-vdW-DF2": 323.0, "r²SCAN+rVV10": 323.0, "optB88-vdW": 323.0}, {"member": "Co(iPr-amd)2", "note": "None up to 923 K in RPBE. Perhaps lower in rev-vdW-DF2, r²SCAN+rVV10 and optB88-vdW. As the precursor lands, a ligand already lets go of much of its hold on the metal, so its binding includes that, and its first barriers aren't those of the whole molecule. Whether a search finds such a form is partly chance, and can make similar precursors' binding differ by over 2 eV. The precursor's carbon has no sink in the model's main runs, so any that stays shuts the face, and limits the growth by assumption. A lack of deposition by the precursor alone, or a window's upper end, is therefore no sign that it's stable. In the other limit, if its carbon can also become graphite with no barrier, which may be too easy, the precursor alone first goes on depositing at 375 °C in rev-vdW-DF2. Each functional takes free Co(iPr-amd)2 at its own lowest spin, with 1 unpaired electron in rev-vdW-DF2, but 3 in r²SCAN+rVV10 and 3 in RPBE. On the face they all began from rev-vdW-DF2's spin, so one that favours another may bind it too weakly, by up to several tenths of an eV. Near or below the simulated amounts of C*, DFT's layers rebuild the face or react, so their saturation is unsure, and a real face may go on reacting.", "rev-vdW-DF2": 323.0, "r²SCAN+rVV10": 323.0, "optB88-vdW": 323.0}, {"member": "Co(tmeda)Cl2", "note": "None up to 923 K in RPBE. The precursor's carbon has no sink in the model's main runs, so any that stays shuts the face, and limits the growth by assumption. A lack of deposition by the precursor alone, or a window's upper end, is therefore no sign that it's stable. In the other limit, if its carbon can also become graphite with no barrier, which may be too easy, the precursor alone still stops up to 650 °C in rev-vdW-DF2. Other residues, or fragments that don't reach bare C, can still shut the face, so that is no sign of stability either.", "r²SCAN+rVV10": 498.0}, {"member": "Co2(CO)8", "note": "None up to 923 K in rev-vdW-DF2, r²SCAN+rVV10, optB88-vdW and RPBE. With no Hubbard U, rev-vdW-DF2 forms CoO from its elements with a static energy of -1.58 eV, 32% less in size than r²SCAN+rVV10's -2.33, so it may miss an oxide. The precursor's carbon has no sink in the model's main runs, so any that stays shuts the face, and limits the growth by assumption. A lack of deposition by the precursor alone, or a window's upper end, is therefore no sign that it's stable. In the other limit, if its carbon can also become graphite with no barrier, which may be too easy, the precursor alone first goes on depositing at 50 °C in rev-vdW-DF2."}, {"member": "CoCp(CO)2", "note": "Perhaps lower in rev-vdW-DF2, r²SCAN+rVV10 and optB88-vdW. With no Hubbard U, rev-vdW-DF2 forms CoO from its elements with a static energy of -1.58 eV, 32% less in size than r²SCAN+rVV10's -2.33, so it may miss an oxide. The precursor's carbon has no sink in the model's main runs, so any that stays shuts the face, and limits the growth by assumption. A lack of deposition by the precursor alone, or a window's upper end, is therefore no sign that it's stable. In the other limit, if its carbon can also become graphite with no barrier, which may be too easy, the precursor alone first goes on depositing at 225 °C in rev-vdW-DF2.", "rev-vdW-DF2": 323.0, "r²SCAN+rVV10": 323.0, "optB88-vdW": 323.0, "RPBE": 423.0}, {"member": "CoCp2", "note": "None up to 923 K in RPBE. Perhaps lower in rev-vdW-DF2, r²SCAN+rVV10 and optB88-vdW. The precursor's carbon has no sink in the model's main runs, so any that stays shuts the face, and limits the growth by assumption. A lack of deposition by the precursor alone, or a window's upper end, is therefore no sign that it's stable. In the other limit, if its carbon can also become graphite with no barrier, which may be too easy, the precursor alone first goes on depositing at 200 °C in rev-vdW-DF2. Near or below the simulated amounts of C*, DFT's layers rebuild the face or react, so their saturation is unsure, and a real face may go on reacting.", "rev-vdW-DF2": 323.0, "r²SCAN+rVV10": 323.0, "optB88-vdW": 323.0}]}, {"quantity": "the lowest temperature at which the precursor by itself goes on depositing if its carbon can also become graphite with no barrier, in K", "methods_and_checks": ["Our own mean-field simulations of thermal ALD on one face of the film, every 25 °C from 50 to 650 °C, with rate constants from plane-wave DFT: rev-vdW-DF2's structures and vibrations, and each functional's single points. The model has only the film's own surface and buries free carbon only where a quantity says so, so it can miss the decomposition that ends a real window. It assumes that by-products never return, so that an uphill cycle can run, that a dose of Si or B limits itself, and that just one layer of a compound film can react in a cycle, and mixes freely. It also assumes that H and a co-reactant's own species don't crowd the precursor's, though in DFT's layers they do. Many windows rest on that, so a note gives rev-vdW-DF2's value with shared crowding where it differs. Each cycle has its own list of steps, whose choice can change a carbon-bearing precursor's growth hundreds of times, and decide whether there is any. A full layer can jam, since a step's products need their whole size in it, which can give a false lack of growth. Growth can be very sensitive to those sizes: making one residue 7% smaller cut one cycle's a hundredfold, and giving fragments that differ only in H their own sizes, in place of one, moved some onsets by over 200 K, in several functionals alike. Growth counts as the film's where it's near its composition, the precursor doesn't go on depositing with its residues, and no one foreign solid stays favoured, with over one atom a nm² of its foreign elements on the face, through all the doses (in unlimited growth, the precursor's) of the last cycle, or of most of the last ones where they swing. One usually is after some dose, so a real film may be impure. Growth doesn't count as self-limited where a longer dose of the precursor, or of a co-reactant with Al or Zn, was found to raise the deposit steeply, to several layers. All four functionals put every checked deposition from a halide, a carbonyl or RuO4 too far uphill, by about half of its enthalpy's mean size, so a lack of growth, or etching, may be false even where they agree. This model missed our pass mark against published processes (70% of each outcome right, and temperatures within 50 K, better than guessing their median and 75% in order). So did an earlier version, whose cases guided its changes. It ran at its own doses, on flat faces, and is fitted to no case, but wasn't built blind to any. Growth counted, self-limited or not, at any temperature that the paper tried, unless one foreign solid stayed favoured. The figures are rev-vdW-DF2's. Its new cases are too few for a pass. Of 6 processes that grew the metal, it grew it in 3, but all of those are just old cases with one more dose. In 6 that grew an oxide or a nitride, it grew no metal, but nothing else either. For 7 precursors, its temperatures of decomposition were a mean 219 K from the published ones (42% of the absolute temperature; +162 K with its sign), or 120 K (23%; +40 K) if their carbon can become graphite, against 85 K for guessing their median. Many of the published ones are only upper bounds, and one is disputed. On the old cases, which are no test of the changes, it grew the metal in 19 of the 24 that did (RPBE in 4, and rev-vdW-DF2 in 2 if every adsorbate crowds every other), and wrongly in 3 of the 11 that didn't. It was off by 78 K (16%; +58 K) in 18 lowest reported temperatures of growth, against 47 K for guessing, and by 267 K (50%; +255 K) in 8 of decomposition, or 126 K (24%; +37 K) with graphite, against 86 K. Temperatures outside 50 to 650 °C count as those ends, and without graphite 9 of the 15 precursors didn't decompose below 650 °C. Most of the processes that grew the metal burn the ligands of Ru, Rh or Ir, and none confirms the model's growth from a chloride, or of a silicide or an aluminide. The model also missed our pass mark on published processes for Co, Cu, Ni, Pt, W and four nitrides, with no silicide or aluminide among them. They were listed beforehand, but the model was then changed after runs on closely related cycles, and a few weren't calculated. In rev-vdW-DF2 it grew the metal in 13 of 15 that did (7 if every adsorbate crowds every other, and 4 in RPBE), though two of those were only a Cu precursor's own decomposition. The count stayed at 13 until more of nitrogen's steps were added, which made it 14, but that came after these results had been seen, so the gain is no test. It grew the metal in just 2 of 12 more that had been set aside as poorer tests. It grew a conducting nitride in 2 of 10 that did, and only from 450 °C. Of 28 that gave an oxide, another nitride or nothing, it wrongly grew the conductor in 11 (4 with that crowding), and nothing in 14. With O₂ or O₃ as the only co-reactant, all 12 processes of Co, Cu, Ni and W really gave oxides, but it gave the metal in 7. It was off by a mean 122 K (23% of the absolute temperature; +89 K with its sign) in 11 lowest reported temperatures of growth, most of all on the nitrides, against 79 K for guessing their median. In 11 temperatures of decomposition, many only bounds and none on Cu or Ni, it was off by 264 K (51%; +264 K), or 135 K (26%; +84 K) with graphite, against 66 K. Those figures count as 650 °C the 2 that didn't grow below that, and the 7 that didn't decompose (1 with graphite)."], "members": [{"member": "Co(CH2CHCH2)(CO)3", "note": "With shared crowding, 423 K. With no Hubbard U, rev-vdW-DF2 forms CoO from its elements with a static energy of -1.58 eV, 32% less in size than r²SCAN+rVV10's -2.33, so it may miss an oxide. The precursor's carbon has no sink in the model's main runs, so any that stays shuts the face, and limits the growth by assumption. A lack of deposition by the precursor alone, or a window's upper end, is therefore no sign that it's stable. Near or below the simulated amounts of C*, DFT's layers rebuild the face or react, so their saturation is unsure, and a real face may go on reacting.", "rev-vdW-DF2": 373.0, "r²SCAN+rVV10": 423.0, "optB88-vdW": 398.0, "RPBE": 423.0}, {"member": "Co(CO)3(NO)", "note": "No temperature can be given in RPBE. With no Hubbard U, rev-vdW-DF2 forms CoO from its elements with a static energy of -1.58 eV, 32% less in size than r²SCAN+rVV10's -2.33, so it may miss an oxide. At 275 to 375 °C in RPBE the deposit rises in step with the precursor's dose, though the precursor alone deposits almost nothing. That run has only the shared steps, and may crowd the precursor's own O, N or Si differently, so either result may be false. The precursor's carbon has no sink in the model's main runs, so any that stays shuts the face, and limits the growth by assumption. A lack of deposition by the precursor alone, or a window's upper end, is therefore no sign that it's stable. In the other limit, if its carbon can also become graphite with no barrier, which may be too easy, the precursor alone first goes on depositing at 225 °C in rev-vdW-DF2.", "rev-vdW-DF2": 498.0, "r²SCAN+rVV10": 448.0, "optB88-vdW": 498.0}, {"member": "Co(EtCp)2", "note": "No temperature can be given in RPBE. With shared crowding, 498 K. The precursor's carbon has no sink in the model's main runs, so any that stays shuts the face, and limits the growth by assumption. A lack of deposition by the precursor alone, or a window's upper end, is therefore no sign that it's stable. In the other limit, if its carbon can also become graphite with no barrier, which may be too easy, the precursor alone first goes on depositing at 200 °C in rev-vdW-DF2. Near or below the simulated amounts of C*, DFT's layers rebuild the face or react, so their saturation is unsure, and a real face may go on reacting."}, {"member": "Co(Me-amd)2", "note": "No temperature can be given in RPBE. The precursor's carbon has no sink in the model's main runs, so any that stays shuts the face, and limits the growth by assumption. A lack of deposition by the precursor alone, or a window's upper end, is therefore no sign that it's stable. In the other limit, if its carbon can also become graphite with no barrier, which may be too easy, the precursor alone first goes on depositing at 250 °C in rev-vdW-DF2. Each functional takes free Co(Me-amd)2 at its own lowest spin, with 1 unpaired electron in rev-vdW-DF2, but 3 in r²SCAN+rVV10. On the face they all began from rev-vdW-DF2's spin, so one that favours another may bind it too weakly, by up to several tenths of an eV. Near or below the simulated amounts of C*, DFT's layers rebuild the face or react, so their saturation is unsure, and a real face may go on reacting.", "rev-vdW-DF2": 523.0, "r²SCAN+rVV10": 573.0, "optB88-vdW": 548.0}, {"member": "Co(acac)2", "note": "No temperature can be given in RPBE. With no Hubbard U, rev-vdW-DF2 forms CoO from its elements with a static energy of -1.58 eV, 32% less in size than r²SCAN+rVV10's -2.33, so it may miss an oxide. The precursor's carbon has no sink in the model's main runs, so any that stays shuts the face, and limits the growth by assumption. A lack of deposition by the precursor alone, or a window's upper end, is therefore no sign that it's stable. In the other limit, if its carbon can also become graphite with no barrier, which may be too easy, the precursor alone first goes on depositing at 150 °C in rev-vdW-DF2. In r²SCAN+rVV10 the equations couldn't be integrated at some temperatures up to 400 °C, which count as giving no growth. Each functional takes free Co(acac)2 at its own lowest spin, with 1 unpaired electron in rev-vdW-DF2, but 3 in r²SCAN+rVV10. On the face they all began from rev-vdW-DF2's spin, so one that favours another may bind it too weakly, by up to several tenths of an eV. Near or below the simulated amounts of C*, DFT's layers rebuild the face or react, so their saturation is unsure, and a real face may go on reacting.", "rev-vdW-DF2": 423.0, "optB88-vdW": 423.0}, {"member": "Co(acac)3", "note": "No temperature can be given in RPBE. With no Hubbard U, rev-vdW-DF2 forms CoO from its elements with a static energy of -1.58 eV, 32% less in size than r²SCAN+rVV10's -2.33, so it may miss an oxide. As the precursor lands, a ligand already lets go of much of its hold on the metal, so its binding includes that, and its first barriers aren't those of the whole molecule. Whether a search finds such a form is partly chance, and can make similar precursors' binding differ by over 2 eV. The precursor's carbon has no sink in the model's main runs, so any that stays shuts the face, and limits the growth by assumption. A lack of deposition by the precursor alone, or a window's upper end, is therefore no sign that it's stable. In the other limit, if its carbon can also become graphite with no barrier, which may be too easy, the precursor alone first goes on depositing at 175 °C in rev-vdW-DF2. Near or below the simulated amounts of C*, DFT's layers rebuild the face or react, so their saturation is unsure, and a real face may go on reacting.", "rev-vdW-DF2": 448.0, "optB88-vdW": 423.0}, {"member": "Co(iPr-amd)2", "note": "No temperature can be given in RPBE. As the precursor lands, a ligand already lets go of much of its hold on the metal, so its binding includes that, and its first barriers aren't those of the whole molecule. Whether a search finds such a form is partly chance, and can make similar precursors' binding differ by over 2 eV. The precursor's carbon has no sink in the model's main runs, so any that stays shuts the face, and limits the growth by assumption. A lack of deposition by the precursor alone, or a window's upper end, is therefore no sign that it's stable. In the other limit, if its carbon can also become graphite with no barrier, which may be too easy, the precursor alone first goes on depositing at 375 °C in rev-vdW-DF2. Each functional takes free Co(iPr-amd)2 at its own lowest spin, with 1 unpaired electron in rev-vdW-DF2, but 3 in r²SCAN+rVV10 and 3 in RPBE. On the face they all began from rev-vdW-DF2's spin, so one that favours another may bind it too weakly, by up to several tenths of an eV. Near or below the simulated amounts of C*, DFT's layers rebuild the face or react, so their saturation is unsure, and a real face may go on reacting.", "rev-vdW-DF2": 648.0, "optB88-vdW": 648.0}, {"member": "Co(tmeda)Cl2", "note": "No temperature can be given in rev-vdW-DF2, r²SCAN+rVV10, optB88-vdW and RPBE. The precursor's carbon has no sink in the model's main runs, so any that stays shuts the face, and limits the growth by assumption. A lack of deposition by the precursor alone, or a window's upper end, is therefore no sign that it's stable. In the other limit, if its carbon can also become graphite with no barrier, which may be too easy, the precursor alone still stops up to 650 °C in rev-vdW-DF2. Other residues, or fragments that don't reach bare C, can still shut the face, so that is no sign of stability either."}, {"member": "Co2(CO)8", "note": "Perhaps lower in rev-vdW-DF2, r²SCAN+rVV10, optB88-vdW and RPBE. With no Hubbard U, rev-vdW-DF2 forms CoO from its elements with a static energy of -1.58 eV, 32% less in size than r²SCAN+rVV10's -2.33, so it may miss an oxide. The precursor's carbon has no sink in the model's main runs, so any that stays shuts the face, and limits the growth by assumption. A lack of deposition by the precursor alone, or a window's upper end, is therefore no sign that it's stable. In the other limit, if its carbon can also become graphite with no barrier, which may be too easy, the precursor alone first goes on depositing at 50 °C in rev-vdW-DF2.", "rev-vdW-DF2": 323.0, "r²SCAN+rVV10": 323.0, "optB88-vdW": 323.0, "RPBE": 323.0}, {"member": "CoCp(CO)2", "note": "With shared crowding, 523 K. With no Hubbard U, rev-vdW-DF2 forms CoO from its elements with a static energy of -1.58 eV, 32% less in size than r²SCAN+rVV10's -2.33, so it may miss an oxide. The precursor's carbon has no sink in the model's main runs, so any that stays shuts the face, and limits the growth by assumption. A lack of deposition by the precursor alone, or a window's upper end, is therefore no sign that it's stable. In the other limit, if its carbon can also become graphite with no barrier, which may be too easy, the precursor alone first goes on depositing at 225 °C in rev-vdW-DF2.", "rev-vdW-DF2": 498.0, "r²SCAN+rVV10": 548.0, "optB88-vdW": 548.0, "RPBE": 548.0}, {"member": "CoCp2", "note": "No temperature can be given in RPBE. With shared crowding, 498 K. The precursor's carbon has no sink in the model's main runs, so any that stays shuts the face, and limits the growth by assumption. A lack of deposition by the precursor alone, or a window's upper end, is therefore no sign that it's stable. In the other limit, if its carbon can also become graphite with no barrier, which may be too easy, the precursor alone first goes on depositing at 200 °C in rev-vdW-DF2. Near or below the simulated amounts of C*, DFT's layers rebuild the face or react, so their saturation is unsure, and a real face may go on reacting.", "r²SCAN+rVV10": 523.0, "optB88-vdW": 523.0}]}, {"quantity": "the width of the film's window of self-limited growth up to 400 °C, in K (25 for each temperature in it)", "methods_and_checks": ["Our own mean-field simulations of thermal ALD on one face of the film, every 25 °C from 50 to 650 °C, with rate constants from plane-wave DFT: rev-vdW-DF2's structures and vibrations, and each functional's single points. The model has only the film's own surface and buries free carbon only where a quantity says so, so it can miss the decomposition that ends a real window. It assumes that by-products never return, so that an uphill cycle can run, that a dose of Si or B limits itself, and that just one layer of a compound film can react in a cycle, and mixes freely. It also assumes that H and a co-reactant's own species don't crowd the precursor's, though in DFT's layers they do. Many windows rest on that, so a note gives rev-vdW-DF2's value with shared crowding where it differs. Each cycle has its own list of steps, whose choice can change a carbon-bearing precursor's growth hundreds of times, and decide whether there is any. A full layer can jam, since a step's products need their whole size in it, which can give a false lack of growth. Growth can be very sensitive to those sizes: making one residue 7% smaller cut one cycle's a hundredfold, and giving fragments that differ only in H their own sizes, in place of one, moved some onsets by over 200 K, in several functionals alike. Growth counts as the film's where it's near its composition, the precursor doesn't go on depositing with its residues, and no one foreign solid stays favoured, with over one atom a nm² of its foreign elements on the face, through all the doses (in unlimited growth, the precursor's) of the last cycle, or of most of the last ones where they swing. One usually is after some dose, so a real film may be impure. Growth doesn't count as self-limited where a longer dose of the precursor, or of a co-reactant with Al or Zn, was found to raise the deposit steeply, to several layers. All four functionals put every checked deposition from a halide, a carbonyl or RuO4 too far uphill, by about half of its enthalpy's mean size, so a lack of growth, or etching, may be false even where they agree. This model missed our pass mark against published processes (70% of each outcome right, and temperatures within 50 K, better than guessing their median and 75% in order). So did an earlier version, whose cases guided its changes. It ran at its own doses, on flat faces, and is fitted to no case, but wasn't built blind to any. Growth counted, self-limited or not, at any temperature that the paper tried, unless one foreign solid stayed favoured. The figures are rev-vdW-DF2's. Its new cases are too few for a pass. Of 6 processes that grew the metal, it grew it in 3, but all of those are just old cases with one more dose. In 6 that grew an oxide or a nitride, it grew no metal, but nothing else either. For 7 precursors, its temperatures of decomposition were a mean 219 K from the published ones (42% of the absolute temperature; +162 K with its sign), or 120 K (23%; +40 K) if their carbon can become graphite, against 85 K for guessing their median. Many of the published ones are only upper bounds, and one is disputed. On the old cases, which are no test of the changes, it grew the metal in 19 of the 24 that did (RPBE in 4, and rev-vdW-DF2 in 2 if every adsorbate crowds every other), and wrongly in 3 of the 11 that didn't. It was off by 78 K (16%; +58 K) in 18 lowest reported temperatures of growth, against 47 K for guessing, and by 267 K (50%; +255 K) in 8 of decomposition, or 126 K (24%; +37 K) with graphite, against 86 K. Temperatures outside 50 to 650 °C count as those ends, and without graphite 9 of the 15 precursors didn't decompose below 650 °C. Most of the processes that grew the metal burn the ligands of Ru, Rh or Ir, and none confirms the model's growth from a chloride, or of a silicide or an aluminide. The model also missed our pass mark on published processes for Co, Cu, Ni, Pt, W and four nitrides, with no silicide or aluminide among them. They were listed beforehand, but the model was then changed after runs on closely related cycles, and a few weren't calculated. In rev-vdW-DF2 it grew the metal in 13 of 15 that did (7 if every adsorbate crowds every other, and 4 in RPBE), though two of those were only a Cu precursor's own decomposition. The count stayed at 13 until more of nitrogen's steps were added, which made it 14, but that came after these results had been seen, so the gain is no test. It grew the metal in just 2 of 12 more that had been set aside as poorer tests. It grew a conducting nitride in 2 of 10 that did, and only from 450 °C. Of 28 that gave an oxide, another nitride or nothing, it wrongly grew the conductor in 11 (4 with that crowding), and nothing in 14. With O₂ or O₃ as the only co-reactant, all 12 processes of Co, Cu, Ni and W really gave oxides, but it gave the metal in 7. It was off by a mean 122 K (23% of the absolute temperature; +89 K with its sign) in 11 lowest reported temperatures of growth, most of all on the nitrides, against 79 K for guessing their median. In 11 temperatures of decomposition, many only bounds and none on Cu or Ni, it was off by 264 K (51%; +264 K), or 135 K (26%; +84 K) with graphite, against 66 K. Those figures count as 650 °C the 2 that didn't grow below that, and the 7 that didn't decompose (1 with graphite)."], "members": [{"member": "Co(CH2CHCH2)(CO)3", "note": "With shared crowding, 25 K. The precursor's own deposition leaves 0 K of rev-vdW-DF2's window if its carbon can also become graphite with no barrier. At 375 °C rev-vdW-DF2 favours solid C after Co(CH2CHCH2)(CO)3, by 1.05 eV an atom. The model keeps such atoms on top, for another dose to remove, so a real film may be less pure, or that solid. With no Hubbard U, rev-vdW-DF2 forms CoO from its elements with a static energy of -1.58 eV, 32% less in size than r²SCAN+rVV10's -2.33, so it may miss an oxide. The precursor's carbon has no sink in the model's main runs, so any that stays shuts the face, and limits the growth by assumption. A lack of deposition by the precursor alone, or a window's upper end, is therefore no sign that it's stable. At 300 to 325 °C in rev-vdW-DF2 the cycles don't settle, but swing, and their mean is given. Such swings need the model's uniform layer, and may not be real. Near or below the simulated amounts of C*, DFT's layers rebuild the face or react, so their saturation is unsure, and a real face may go on reacting.", "r²SCAN+rVV10": 0.0, "optB88-vdW": 100.0, "RPBE": 0.0}, {"member": "Co(CO)3(NO)", "note": "With no Hubbard U, rev-vdW-DF2 forms CoO from its elements with a static energy of -1.58 eV, 32% less in size than r²SCAN+rVV10's -2.33, so it may miss an oxide. At 275 to 375 °C in RPBE the deposit rises in step with the precursor's dose, though the precursor alone deposits almost nothing. That run has only the shared steps, and may crowd the precursor's own O, N or Si differently, so either result may be false. The precursor's carbon has no sink in the model's main runs, so any that stays shuts the face, and limits the growth by assumption. A lack of deposition by the precursor alone, or a window's upper end, is therefore no sign that it's stable. In the other limit, if its carbon can also become graphite with no barrier, which may be too easy, the precursor alone first goes on depositing at 225 °C in rev-vdW-DF2. At 150 °C in r²SCAN+rVV10 the cycles don't settle, but swing, and their mean is given. Such swings need the model's uniform layer, and may not be real.", "r²SCAN+rVV10": 25.0, "optB88-vdW": 0.0, "RPBE": 0.0}, {"member": "Co(EtCp)2", "note": "With shared crowding, 0 K. The precursor's own deposition leaves 0 K of rev-vdW-DF2's window if its carbon can also become graphite with no barrier. At 375 °C rev-vdW-DF2 favours solid C after Co(EtCp)2, by 0.91 eV an atom. The model keeps such atoms on top, for another dose to remove, so a real film may be less pure, or that solid. With no Hubbard U, rev-vdW-DF2 forms CoO from its elements with a static energy of -1.58 eV, 32% less in size than r²SCAN+rVV10's -2.33, so it may miss an oxide. The precursor's carbon has no sink in the model's main runs, so any that stays shuts the face, and limits the growth by assumption. A lack of deposition by the precursor alone, or a window's upper end, is therefore no sign that it's stable. In the other limit, if its carbon can also become graphite with no barrier, which may be too easy, the precursor alone first goes on depositing at 200 °C in rev-vdW-DF2. At 350 °C in r²SCAN+rVV10 the cycles don't settle, but swing, and their mean is given. Such swings need the model's uniform layer, and may not be real. Near or below the simulated amounts of C*, DFT's layers rebuild the face or react, so their saturation is unsure, and a real face may go on reacting.", "r²SCAN+rVV10": 0.0, "optB88-vdW": 100.0, "RPBE": 0.0}, {"member": "Co(Me-amd)2", "note": "The precursor's own deposition leaves 0 K of rev-vdW-DF2's window if its carbon can also become graphite with no barrier. At 375 °C rev-vdW-DF2 favours solid C after Co(Me-amd)2, by 0.80 eV an atom. The model keeps such atoms on top, for another dose to remove, so a real film may be less pure, or that solid. With no Hubbard U, rev-vdW-DF2 forms CoO from its elements with a static energy of -1.58 eV, 32% less in size than r²SCAN+rVV10's -2.33, so it may miss an oxide. The precursor's carbon has no sink in the model's main runs, so any that stays shuts the face, and limits the growth by assumption. A lack of deposition by the precursor alone, or a window's upper end, is therefore no sign that it's stable. In the other limit, if its carbon can also become graphite with no barrier, which may be too easy, the precursor alone first goes on depositing at 250 °C in rev-vdW-DF2. Each functional takes free Co(Me-amd)2 at its own lowest spin, with 1 unpaired electron in rev-vdW-DF2, but 3 in r²SCAN+rVV10. On the face they all began from rev-vdW-DF2's spin, so one that favours another may bind it too weakly, by up to several tenths of an eV. Near or below the simulated amounts of C*, DFT's layers rebuild the face or react, so their saturation is unsure, and a real face may go on reacting.", "r²SCAN+rVV10": 0.0, "RPBE": 0.0}, {"member": "Co(acac)2", "note": "With shared crowding, 25 K. The precursor's own deposition leaves 0 K of rev-vdW-DF2's window if its carbon can also become graphite with no barrier. At 375 °C rev-vdW-DF2 favours solid C after Co(acac)2, by 0.81 eV an atom. The model keeps such atoms on top, for another dose to remove, so a real film may be less pure, or that solid. With no Hubbard U, rev-vdW-DF2 forms CoO from its elements with a static energy of -1.58 eV, 32% less in size than r²SCAN+rVV10's -2.33, so it may miss an oxide. The precursor's carbon has no sink in the model's main runs, so any that stays shuts the face, and limits the growth by assumption. A lack of deposition by the precursor alone, or a window's upper end, is therefore no sign that it's stable. In the other limit, if its carbon can also become graphite with no barrier, which may be too easy, the precursor alone first goes on depositing at 150 °C in rev-vdW-DF2. In r²SCAN+rVV10 the equations couldn't be integrated at some temperatures up to 400 °C, which count as giving no growth. Each functional takes free Co(acac)2 at its own lowest spin, with 1 unpaired electron in rev-vdW-DF2, but 3 in r²SCAN+rVV10. On the face they all began from rev-vdW-DF2's spin, so one that favours another may bind it too weakly, by up to several tenths of an eV. At 325 °C in r²SCAN+rVV10 the cycles don't settle, but swing, and their mean is given. Such swings need the model's uniform layer, and may not be real. Near or below the simulated amounts of C*, DFT's layers rebuild the face or react, so their saturation is unsure, and a real face may go on reacting.", "r²SCAN+rVV10": 0.0, "optB88-vdW": 125.0, "RPBE": 0.0}, {"member": "Co(acac)3", "note": "With shared crowding, 0 K. The precursor's own deposition leaves 0 K of rev-vdW-DF2's window if its carbon can also become graphite with no barrier. At 375 °C rev-vdW-DF2 favours solid C after Co(acac)3, by 0.74 eV an atom. The model keeps such atoms on top, for another dose to remove, so a real film may be less pure, or that solid. With no Hubbard U, rev-vdW-DF2 forms CoO from its elements with a static energy of -1.58 eV, 32% less in size than r²SCAN+rVV10's -2.33, so it may miss an oxide. As the precursor lands, a ligand already lets go of much of its hold on the metal, so its binding includes that, and its first barriers aren't those of the whole molecule. Whether a search finds such a form is partly chance, and can make similar precursors' binding differ by over 2 eV. The precursor's carbon has no sink in the model's main runs, so any that stays shuts the face, and limits the growth by assumption. A lack of deposition by the precursor alone, or a window's upper end, is therefore no sign that it's stable. In the other limit, if its carbon can also become graphite with no barrier, which may be too easy, the precursor alone first goes on depositing at 175 °C in rev-vdW-DF2. At 275 to 325 °C in r²SCAN+rVV10 the cycles don't settle, but swing, and their mean is given. Such swings need the model's uniform layer, and may not be real. Near or below the simulated amounts of C*, DFT's layers rebuild the face or react, so their saturation is unsure, and a real face may go on reacting.", "r²SCAN+rVV10": 0.0, "optB88-vdW": 125.0, "RPBE": 0.0}, {"member": "Co(iPr-amd)2", "note": "With shared crowding, 0 K. The precursor's own deposition leaves 50 K of rev-vdW-DF2's window if its carbon can also become graphite with no barrier. At 375 °C rev-vdW-DF2 favours solid C after Co(iPr-amd)2, by 0.70 eV an atom. The model keeps such atoms on top, for another dose to remove, so a real film may be less pure, or that solid. With no Hubbard U, rev-vdW-DF2 forms CoO from its elements with a static energy of -1.58 eV, 32% less in size than r²SCAN+rVV10's -2.33, so it may miss an oxide. As the precursor lands, a ligand already lets go of much of its hold on the metal, so its binding includes that, and its first barriers aren't those of the whole molecule. Whether a search finds such a form is partly chance, and can make similar precursors' binding differ by over 2 eV. The precursor's carbon has no sink in the model's main runs, so any that stays shuts the face, and limits the growth by assumption. A lack of deposition by the precursor alone, or a window's upper end, is therefore no sign that it's stable. In the other limit, if its carbon can also become graphite with no barrier, which may be too easy, the precursor alone first goes on depositing at 375 °C in rev-vdW-DF2. Each functional takes free Co(iPr-amd)2 at its own lowest spin, with 1 unpaired electron in rev-vdW-DF2, but 3 in r²SCAN+rVV10 and 3 in RPBE. On the face they all began from rev-vdW-DF2's spin, so one that favours another may bind it too weakly, by up to several tenths of an eV. Near or below the simulated amounts of C*, DFT's layers rebuild the face or react, so their saturation is unsure, and a real face may go on reacting.", "r²SCAN+rVV10": 0.0, "optB88-vdW": 125.0, "RPBE": 0.0}, {"member": "Co(tmeda)Cl2", "note": "With shared crowding, 75 K. With no Hubbard U, rev-vdW-DF2 forms CoO from its elements with a static energy of -1.58 eV, 32% less in size than r²SCAN+rVV10's -2.33, so it may miss an oxide. The precursor's carbon has no sink in the model's main runs, so any that stays shuts the face, and limits the growth by assumption. A lack of deposition by the precursor alone, or a window's upper end, is therefore no sign that it's stable. In the other limit, if its carbon can also become graphite with no barrier, which may be too easy, the precursor alone still stops up to 650 °C in rev-vdW-DF2. Other residues, or fragments that don't reach bare C, can still shut the face, so that is no sign of stability either.", "r²SCAN+rVV10": 0.0, "RPBE": 0.0}, {"member": "Co2(CO)8", "note": "With no Hubbard U, rev-vdW-DF2 forms CoO from its elements with a static energy of -1.58 eV, 32% less in size than r²SCAN+rVV10's -2.33, so it may miss an oxide. The precursor's carbon has no sink in the model's main runs, so any that stays shuts the face, and limits the growth by assumption. A lack of deposition by the precursor alone, or a window's upper end, is therefore no sign that it's stable. In the other limit, if its carbon can also become graphite with no barrier, which may be too easy, the precursor alone first goes on depositing at 50 °C in rev-vdW-DF2.", "r²SCAN+rVV10": 0.0, "optB88-vdW": 0.0, "RPBE": 0.0}, {"member": "CoCl2", "note": "For this halide the functionals may err downhill. rev-vdW-DF2's enthalpy of 1/2 [CoCl2]2(g) → Co(s) + Cl2(g) at 25 °C is 0.99 eV, 40% under ωB97M-V's 1.66 (which uses the metal's measured sublimation), and optB88-vdW's is near it. So their growth, above all by the precursor alone, may be false or begin too cold. With no Hubbard U, rev-vdW-DF2 forms CoO from its elements with a static energy of -1.58 eV, 32% less in size than r²SCAN+rVV10's -2.33, so it may miss an oxide. In rev-vdW-DF2 CoCl2's dose is over 10,000 times its vapour pressure at 50 to 225 °C, so it would probably just condense there. The model doesn't let it, so any growth there may be false.", "r²SCAN+rVV10": 0.0, "RPBE": 0.0}, {"member": "CoCp(CO)2", "note": "With shared crowding, 0 K. The precursor's own deposition leaves 0 K of rev-vdW-DF2's window if its carbon can also become graphite with no barrier. At 375 °C rev-vdW-DF2 favours solid C after CoCp(CO)2, by 1.11 eV an atom. The model keeps such atoms on top, for another dose to remove, so a real film may be less pure, or that solid. With no Hubbard U, rev-vdW-DF2 forms CoO from its elements with a static energy of -1.58 eV, 32% less in size than r²SCAN+rVV10's -2.33, so it may miss an oxide. The precursor's carbon has no sink in the model's main runs, so any that stays shuts the face, and limits the growth by assumption. A lack of deposition by the precursor alone, or a window's upper end, is therefore no sign that it's stable. In the other limit, if its carbon can also become graphite with no barrier, which may be too easy, the precursor alone first goes on depositing at 225 °C in rev-vdW-DF2. At 325 °C in optB88-vdW the cycles don't settle, but swing, and their mean is given. Such swings need the model's uniform layer, and may not be real.", "r²SCAN+rVV10": 0.0, "RPBE": 0.0}, {"member": "CoCp2", "note": "With shared crowding, 0 K. The precursor's own deposition leaves 0 K of rev-vdW-DF2's window if its carbon can also become graphite with no barrier. At 375 °C rev-vdW-DF2 favours solid C after CoCp2, by 1.08 eV an atom. The model keeps such atoms on top, for another dose to remove, so a real film may be less pure, or that solid. With no Hubbard U, rev-vdW-DF2 forms CoO from its elements with a static energy of -1.58 eV, 32% less in size than r²SCAN+rVV10's -2.33, so it may miss an oxide. The precursor's carbon has no sink in the model's main runs, so any that stays shuts the face, and limits the growth by assumption. A lack of deposition by the precursor alone, or a window's upper end, is therefore no sign that it's stable. In the other limit, if its carbon can also become graphite with no barrier, which may be too easy, the precursor alone first goes on depositing at 200 °C in rev-vdW-DF2. At 325 °C in optB88-vdW the cycles don't settle, but swing, and their mean is given. Such swings need the model's uniform layer, and may not be real. Near or below the simulated amounts of C*, DFT's layers rebuild the face or react, so their saturation is unsure, and a real face may go on reacting.", "r²SCAN+rVV10": 0.0, "RPBE": 0.0}, {"member": "CoH(PF3)4", "note": "With no Hubbard U, rev-vdW-DF2 forms CoO from its elements with a static energy of -1.58 eV, 32% less in size than r²SCAN+rVV10's -2.33, so it may miss an oxide. Growth counts as self-limited at 500 to 575 °C in rev-vdW-DF2; 650 °C in r²SCAN+rVV10, though it's unlimited at a lower temperature. Only thresholds tell the two apart, so it may still rise in step with the dose.", "r²SCAN+rVV10": 0.0, "optB88-vdW": 0.0, "RPBE": 0.0}]}]}